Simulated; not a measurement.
{"reaction": "TaH2Cl3 + AlH3 → TaH3Cl2 + AlH2Cl", "what": "Exchange of ligands in the gas: Cl on Ta changes places with H on the Al of AlH3.", "about": "One reaction of two uncharged molecules in the gas. The first is a precursor for atomic layer or chemical vapour deposition, a fragment of one or the product of its earlier exchanges, and the other a co-reactant, etchant, by-product or radical that it may meet. Such reactions run where doses overlap, and are only analogues of those on a surface. The reaction was listed by rule, so the same pair may react faster in another way, and its molecules may never have been made. Each is taken as a monomer, though some, such as BH3 and many of Al's, dimerise. Formulas show which atoms are joined, and no multiple bonds.", "method": {"program": "PySCF 2.15.1, in Gaussian basis sets with density fitting. Elements beyond Kr have scalar-relativistic core potentials, and lighter ones no relativity.", "search": "The learned potential OrbMol-v2 searched each molecule's shapes, conformers and spins. It sought the path from random guesses with the bonds half made, and by drawing the free molecules together, and followed each saddle down on both sides. Isomers of one complex are taken to interconvert freely.", "structures": "The lowest few forms of each molecule and the lowest path's saddles were relaxed in ωB97X-D3(BJ), in def2-TZVP with def2-SVP on C and H. So were that path's intermediates, and the reactants' complex and the deepest one where the potential binds them by over 34 kJ/mol, in one whole spin. That functional also gave the harmonic vibrations (by finite differences), the dipoles, the Mayer bond orders and the Hirshfeld charges, whose free atoms are spherical, spin-restricted Hartree–Fock ones.", "energies": "Single points on those structures in def2-TZVPD, with no counterpoise correction. ωB97M-V is the main method, and each molecule has the spin that is lowest in it. Open shells are unrestricted, and so is a singlet saddle, pair's complex or molecule with a partly filled d shell, where ωB97X-D3(BJ) finds that lower. Those states were tested for stability only in that functional, from which the others start. The d⁰ molecules of Cr, Ru and Os were tested too, unless a doubt says otherwise, but are taken as open shells only where all four functionals prefer that by 8 kJ/mol or more, since exact exchange favours it. Other singlet molecules are restricted and untested. r²SCAN has no exact exchange, and usually puts barriers too low. Spin–orbit coupling is left out, but for the levels of free O, OH and halogen atoms, which are from separate first-order PBE0 runs in our DFT code.", "CCSD(T)": "On restricted Hartree–Fock orbitals with a frozen core, in def2-TZVPP, plus MP2's change on going to def2-QZVPP. It isn't extrapolated to a complete basis. Transition metals' outer s and p shells, and the d shells of Ga to Br and In to I, are correlated in these valence bases with no counterpoise correction, which overbinds their saddles and complexes (by up to 26 kJ/mol, or 39%, in a few tests in MP2).", "thermal_terms": "Ideal gases at 1 bar, of rigid rotors with unscaled harmonic vibrations, each in one conformer. The entropy of modes under about 100 cm⁻¹ is damped by Grimme's formula. All the methods share these terms.", "rates": "Transition-state theory from the free reactants over each saddle, with Eckart's tunnelling. That is in series with their meeting, as hard spheres 5 Å across, and with the products' parting, by detailed balance with such a meeting (or for a single product, with its falling apart at kT/h). They're forward rates, in the limit of high pressure, with any complex in a steady state. An error of 10 kJ/mol changes one eightfold at 300 °C. The shared entropies' error can be tenfold too, and isn't in the spread."}, "known_errors": ["Against measurements on small molecules, ωB97M-V missed three of our five marks. Its reaction enthalpies are off by 7 kJ/mol on average (8%) in 27 cases with no transition metal, which passed, and by 20 (24%) in 14 with one, which missed. Its 16 rates of abstraction are off threefold on average, which passed. Its 12 other rates are off twentyfold, and their changes between like cases by 106%, which missed. The worst are its only two of transition metals: Ti(NMe2)4 with NH3 is ten million times too slow, for no known reason, and Fe(CO)4 with H2, which changes spin, 20,000 times too fast. Its 20 activation energies are off by 7 kJ/mol (42%), which missed. In that order CCSD(T), which lacks that Ti case, is off by 6%, 16%, elevenfold, eightfold and 21%. Four more cases have no calculated rate. Nearly all the rates are of silanes and germanes, and none is of Mo, W, Ru, Rh or Ir, nor of an exchange between centres, a silylation, an addition to an oxo or a transfer of O.", "In 47 random cases with a rate, most of them small, a separate search from other random starts gave one over ten times higher in 1 (2%), by 300,000 times, and over ten times lower in 2.", "DFT refines only the potential's lowest saddle for a stage, unless that fails. "], "molecules": {"TaH2Cl3": {"spin": "singlet", "reacting_bonds": ["Ta–Cl 2.28 Å, order 1.21"], "charges_e": ["Ta +0.57"], "dipole_D": 0.38, "symmetry_number": 2}, "AlH3": {"spin": "singlet", "reacting_bonds": ["Al–H 1.59 Å, order 0.95"], "charges_e": ["Al +0.49"], "dipole_D": 0.0, "symmetry_number": 6}, "TaH3Cl2": {"spin": "singlet", "reacting_bonds": ["Ta–H 1.73 Å, order 0.95"], "charges_e": ["Ta +0.52"], "dipole_D": 1.25, "symmetry_number": 2}, "AlH2Cl": {"spin": "singlet", "reacting_bonds": ["Al–Cl 2.10 Å, order 1.18"], "charges_e": ["Al +0.52"], "dipole_D": 1.3, "symmetry_number": 2}}, "reaction_enthalpy_at_298_K_kJ_mol": {"ωB97M-V": -18.6, "PW6B95-D3(BJ)": -8.5, "PBE0-D3(BJ)": -11.4, "r²SCAN-D4": -5.9, "CCSD(T)": -17.4, "range": "12.7 kJ/mol, 103% of their mean size", "signs": "agree"}, "of_which_zero_point_kJ_mol": 1.7, "reaction_entropy_at_298_K_J_mol_K": 21.5, "ωB97M-V_reaction_free_energy_at_1_bar_kJ_mol": {"100 °C": -26.9, "200 °C": -29.4, "300 °C": -31.9, "400 °C": -34.5}, "paths": [{"whole_spin": "singlet", "tries": 64, "path": "The lowest found. A lower one may exist.", "stages": [{"no_barrier": "On the potential the free reactants can fall together into the products' complex with no barrier. ωB97X-D3(BJ) single points at 17 places on that approach, from +6 to -144 kJ/mol over those molecules in their lowest spins, show none over 4 kJ/mol, though one between two of them wouldn't show, and that functional and basis tend to bind more than ωB97M-V does."}], "lowest_complexes_found": [{"what": "the products' complex", "enthalpy_over_the_free_reactants_at_298_K_kJ_mol": {"ωB97M-V": -165.8, "PW6B95-D3(BJ)": -168.8, "PBE0-D3(BJ)": -170.6, "r²SCAN-D4": -163.6, "range": "7.0 kJ/mol, 4% of their mean size", "signs": "agree"}, "entropy_at_298_K_J_mol_K": -145.3, "parting": ["Ta–Cl 4.25 Å, order 0.00", "Al–H 1.70 Å, order 0.43"], "forming": ["Ta–H 1.89 Å, order 0.50", "Al–Cl 2.10 Å, order 1.15"], "other_bonds_between_the_two": ["Ta–Al 2.77 Å, order 0.47", "Ta–H 1.89 Å, order 0.50"], "charge_on_the_first_reactants_atoms_e": -0.07}, {"what": "the reactants' complex", "enthalpy_over_the_free_reactants_at_298_K_kJ_mol": {"ωB97M-V": -137.0, "PW6B95-D3(BJ)": -146.8, "PBE0-D3(BJ)": -147.5, "r²SCAN-D4": -143.8, "range": "10.5 kJ/mol, 7% of their mean size", "signs": "agree"}, "entropy_at_298_K_J_mol_K": -148.1, "parting": ["Ta–Cl 2.30 Å, order 1.19", "Al–H 1.72 Å, order 0.40"], "forming": ["Ta–H 1.88 Å, order 0.52", "Al–Cl 3.50 Å, order 0.00"], "other_bonds_between_the_two": ["Ta–Al 2.80 Å, order 0.45", "H–Al 1.72 Å, order 0.40"], "charge_on_the_first_reactants_atoms_e": 0.02}]}], "rates": {"no_saddle": "The methods enter only by the reaction's free energy, so their agreement says nothing of the rate's error.", "°C": [100, 200, 300, 400], "log10_rate_constant_cm3_per_molecule_and_s": {"ωB97M-V": [-9.4, -9.3, -9.3, -9.2], "PW6B95-D3(BJ)": [-9.4, -9.3, -9.3, -9.3], "PBE0-D3(BJ)": [-9.4, -9.3, -9.3, -9.2], "r²SCAN-D4": [-9.4, -9.3, -9.3, -9.3], "CCSD(T)": [-9.4, -9.3, -9.3, -9.2], "range": [0.0, 0.0, 0.0, 0.1]}, "ωB97M-V_log10_chance_per_collision": [0.0, 0.0, 0.0, 0.0], "ωB97M-V_limited_at_300_°C_by": "the reactants' meeting, so this is only a ceiling, and the need to line up can make the real rate far lower"}, "doubts": ["Some of these results are doubtful; see the notes after them."], "notes_on_the_results": {"doubts": ["At 100 °C and 1 bar a complex's free energy in ωB97M-V is 84 kJ/mol under both the free reactants' and the products'. So once collisions have cooled it the pair can be held there, and the products may come far more slowly than this rate, which counts only free reactants."]}, "run_times": ["search over shapes, conformers and spins, with the learned potential OrbMol-v2, 4 runs (4 to 6 atoms): 13 to 31 s each on 4 vCPUs (AMD EPYC, Intel Xeon).", "ωB97X-D3(BJ) relaxations and vibrations, and single points in four functionals, in PySCF, 3 runs (6 atoms): 126 to 275 s each on 8 vCPUs (Intel Xeon).", "search for forms with the ligands in other places, with the learned potential OrbMol-v2, 2 runs (6 atoms): 18 to 31 s each on 4 vCPUs (AMD EPYC, Intel Xeon).", "ωB97X-D3(BJ) relaxations and vibrations, and single points in four functionals, in PySCF, 3 runs (4 to 6 atoms): 15 to 171 s each on 4 vCPUs (AMD EPYC).", "search for a reaction's path, with the learned potential OrbMol-v2 (10 atoms): 153 s on 16 vCPUs (AMD EPYC).", "ωB97X-D3(BJ) single points along a path, in PySCF (10 atoms): 153 s on 8 vCPUs (AMD EPYC).", "ωB97X-D3(BJ) relaxation of a complex, its vibrations, and single points in four functionals, in PySCF, 2 runs (10 atoms): 455 to 885 s each on 8 vCPUs (AMD EPYC, Intel Xeon).", "CCSD(T) in a triple-zeta basis, and MP2 in that and a quadruple-zeta one, in PySCF, 2 runs (6 atoms): 83 to 424 s each on 8 vCPUs (AMD EPYC).", "CCSD(T) in a triple-zeta basis, and MP2 in that and a quadruple-zeta one, in PySCF, 2 runs (4 atoms): 7 to 17 s each on 4 vCPUs (AMD EPYC)."]}